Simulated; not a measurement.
{"property": "local vibrational modes of a defect", "host": "zinc-blende InP", "formula": "InP", "defect": "Be on a site of In paired with a vacancy of P", "symbol": "Be_In–v_P", "charge": "+2", "space_group_of_the_host": "F-43m", "series": ["Local modes of Be on a site of In paired with another defect, in zinc-blende InP", "Local modes of Be_In–v_P in zinc-blende InP, by charge", "Local modes of Be_In–v_P(+2) across hosts"], "method": "Every value is calculated by DFT, and not measured, in the plane-wave PAW program VASP 6.6.1, and is in the meta-GGA r²SCAN unless it's under another method's name. The cell has 64 sites, on the lattice of r²SCAN in our DFT code, with a shifted 2×2×2 k-mesh, a cutoff of 500 eV and the PAW files Be, In_d and P_GW. Its charge has a uniform background, and its forces no correction for that. Each run began with a rough one in PBEsol, from neutral atoms, whose mismatch in charge can set off a BRMIX warning there. The form and spin that it starts from were the lowest at this charge in HSE06, in a search of many sites, shapes and spins in our DFT code, on an earlier build, in which this charge is stable for some Fermi levels. That leaves out states whose carrier spreads into the host's bands. Such a search misses a lower form in about 4% of cases. r²SCAN relaxed that start, and moved the light atom (Be#1) by ±0.02 Å along three axes. The other force constants began as the perfect supercell's in r²SCAN, with guessed springs for new bonds. Those that a local mode needs were then calculated, by further moves along it, until at least 95% of it lay along calculated moves. That analysis is by our own code. To compare methods, r²SCAN, the screened hybrid HSE06 and the GGAs PBEsol and RPBE were each set to relax the defect in a cell of 64 sites with one k-point, and to move it there along the highest of those modes, up to three (only the highest of a degenerate set), allowing for a small change in their shape. All keep that one lattice. Each method's own would change its values. There is no dispersion term, spin–orbit coupling, temperature or zero-point expansion of the lattice.", "lab_check": "For modes of heavier atoms, r²SCAN passed a check against 45 measured lines in semiconductors, with none in an oxide. It found no mode for one. Its harmonic values of the rest were 2.0% off on average and 9% at worst, and its changes between defects in one host were 8% off, with the right sign in 269 of the 270 that were over 3%. HSE06 was about 2% off, and PBEsol and RPBE 3 to 4% too low. Over both H and heavier atoms, 45 isotope shifts were 4.6% off. Most of the measured lines were read in abstracts, reviews and tables, and no mode in a gap of the host's bands was among them.", "known_error": "No larger cell was tried in this host. In silicon, a cell of this size with this k-mesh mostly gave wavenumbers up to 3% lower than one of 216 sites, and another structure for H beside Pt or Ag. Harder PAW files at 950 eV changed 115 defects' modes by 0.5% on average and 7% at most. Moving every atom changed three defects' by at most 0.2%. A mode near a band's edge can count as local in one cell and not in another, and one can be missed if it's weakly localised, above all in a gap, or if it lies mostly on a displaced neighbour. Under 1,000 cm⁻¹ HSE06's values, which come from its forces, are now and then rough. ", "definitions": "A local mode here lies outside the perfect crystal's phonon bands (over 1% above their top, or in a gap and 2.5% clear of them), and has at least 30% of its kinetic energy on the light atoms and their neighbours. The defect's other atoms may have modes of their own, which are given apart, and only where they were calculated and lie over 2% above the bands. The point group is that of the atoms within about 3 Å of the defect, to 0.05 Å. Modes that it makes degenerate are given as one, at their mean, since the cell's shape and its k-points can split them, and can lower the point group too. Wavenumbers are harmonic unless they're called anharmonic, and are for each element's commonest isotope. Whether a mode shows in infrared absorption or Raman scattering isn't calculated. A light atom's force constants and own wavenumbers are with every other atom held, along its three principal axes, and aren't lines of a spectrum. Its quartiles are those of the wavenumbers among which its kinetic energy along that axis is shared once all atoms move. Inside the host's bands these are rough, since they rest mostly on the perfect crystal's force constants, and are no sharp lines. A small v is a vacancy.", "notes": ["In the run with a net spin of 2 μB the energy stopped changing before the density was self-consistent, so that energy is rough.", "The calculated moves show that the defect has a further mode above the host's bands. It has no value here, as it lies mostly on other atoms, or wasn't calculated in full.", "It may have further local modes, whose calculation didn't settle.", "HSE06 has no value for a mode that may mix strongly with others in that method, or that it found unstable.", "RPBE has no value for a mode that may mix strongly with others in that method, or that it found unstable."], "structure_in_r²SCAN": {"shape": "One Be lies 0.63 Å from a 4-fold site of In, with 3 P at 2.16 Å. A 4-fold site of P is empty, 3.19 Å from the Be.", "point_group": "C3v", "atoms_Å": {"Be#1": "0.000 0.000 0.000", "P#2": "0.980 1.661 0.981", "P#3": "0.982 -0.982 -1.658", "P#4": "-1.659 -0.982 0.982"}, "largest_force_left_eV/Å": 0.008}, "electrons_in_r²SCAN": {"net_spin_μB": 0, "least_gap_within_one_spin_at_the_k_point_eV": 1.45, "energies_of_other_net_spins_above_it_unrelaxed_with_64_sites_and_one_k_point_eV": {"2 μB": 1.39}}, "top_of_the_host's_phonon_bands_in_r²SCAN": "341 cm⁻¹, from the force constants of a perfect cell of 216 sites. Those lack the long-range field of the longest longitudinal optical waves, which may lie higher, or in a gap. Without that field a gap among the optical bands can also close, and a mode in it then isn't listed.", "local_modes": [{"r²SCAN_wavenumber_cm⁻¹": 562, "degeneracy": 2, "split_in_this_cell_into_cm⁻¹": [562, 562], "lies": "65% above the host's phonon bands", "shares_of_its_kinetic_energy": {"Be#1": 0.82, "P#2": 0.06, "P#3": 0.06, "P#4": 0.06}, "by_method_with_64_sites_and_one_k_point_cm⁻¹": {"r²SCAN": 563, "HSE06": 570, "PBEsol": 567, "RPBE": 591}, "methods'_range_as_%_of_their_mean": 4.8}, {"r²SCAN_wavenumber_cm⁻¹": 350, "degeneracy": 1, "lies": "3% above the host's phonon bands, but so near them that the longest longitudinal optical waves, which the cell lacks, may reach it", "shares_of_its_kinetic_energy": {"Be#1": 0.64, "P#2": 0.08, "P#4": 0.08, "P#3": 0.08}, "moves_for_a_longest_of_1": {"Be#1": "-0.58 0.57 -0.58", "P#2": "0.11 -0.03 0.16", "P#3": "0.14 -0.13 0.01", "P#4": "0.03 -0.11 0.16"}, "changes_of_bonds_with_those_moves": {"Be#1–P#4": 0.17, "Be#1–P#3": 0.19, "Be#1–P#2": 0.18}, "direction_of_Be#1's_move": "0° from a ⟨111⟩ direction", "note": "In a cell of 64 sites with one k-point it changed its shape, or by over 6%, so its value is less sure, and the methods aren't compared on it."}, {"r²SCAN_wavenumber_cm⁻¹": 257, "degeneracy": 1, "lies": "in the gap between the host's phonon bands, from 179 to 295 cm⁻¹", "shares_of_its_kinetic_energy": {"Be#1": 0.2, "P#4": 0.18, "P#2": 0.17, "P#3": 0.16}, "moves_for_a_longest_of_1": {"Be#1": "0.57 -0.56 0.60", "P#2": "0.34 -0.13 0.35", "P#3": "0.32 -0.33 0.16", "P#4": "0.15 -0.36 0.34"}, "changes_of_bonds_with_those_moves": {"Be#1–P#4": 0.11, "Be#1–P#3": 0.11, "Be#1–P#2": 0.11}, "by_method_with_64_sites_and_one_k_point_cm⁻¹": {"r²SCAN": 259, "HSE06": 265, "PBEsol": 250, "RPBE": 249}, "methods'_range_as_%_of_their_mean": 6.1}, {"r²SCAN_wavenumber_cm⁻¹": 230, "degeneracy": 2, "split_in_this_cell_into_cm⁻¹": [231, 229], "lies": "in the gap between the host's phonon bands, from 179 to 295 cm⁻¹", "shares_of_its_kinetic_energy": {"P#3": 0.21, "P#4": 0.21, "P#2": 0.2, "Be#1": 0.1}}], "modes_above_the_bands_on_the_defect's_other_atoms": [{"r²SCAN_wavenumber_cm⁻¹": 356, "atom_with_the_largest_share": "P (21%), 7.1 Å from the nearest light atom, with In at 2.50 Å, In at 2.57 Å, In at 2.57 Å and In at 2.60 Å"}, {"r²SCAN_wavenumber_cm⁻¹": 355, "atom_with_the_largest_share": "P (32%), 5.2 Å from the nearest light atom, with In at 2.49 Å, In at 2.56 Å, In at 2.58 Å and In at 2.60 Å"}], "light_atoms_in_r²SCAN": [{"atom": "Be#1", "neighbours_Å": {"P#4": 2.163, "P#3": 2.163, "P#2": 2.163}, "principal_axes": [{"axis": "0.79 0.21 -0.58", "force_constant_eV/Å²": 8.93, "own_wavenumber_cm⁻¹": 519, "quartiles_cm⁻¹": [560, 560, 560]}, {"axis": "-0.21 -0.79 -0.58", "force_constant_eV/Å²": 8.92, "own_wavenumber_cm⁻¹": 519, "quartiles_cm⁻¹": [560, 560, 560]}, {"axis": "0.58 -0.58 0.58", "force_constant_eV/Å²": 3.54, "own_wavenumber_cm⁻¹": 327, "quartiles_cm⁻¹": [290, 350, 350]}]}], "bonds_by_method_with_64_sites_and_one_k_point_Å": {"mean from Be#1 to P#4, P#3 and P#2": {"r²SCAN": 2.168, "HSE06": 2.169, "PBEsol": 2.168, "RPBE": 2.147}}, "host_crystal": {"primitive_cell_Å": ["2.9534 -2.9534 0.0000", "-2.9534 0.0000 -2.9533", "2.9534 2.9534 0.0000"], "supercell_matrices": {"64 sites": [[-2, -4, -2], [-2, 0, 2], [-2, 0, -2]]}}, "run_times": ["r²SCAN relaxation, force constants and local modes, in VASP, in the small cell, on a 2×2×2 k-mesh (63 atoms): 15,222 s on 32 vCPUs (AMD EPYC).", "r²SCAN relaxation and displacements, in VASP, in the small cell (63 atoms): 1,200 s on 16 vCPUs (AMD EPYC).", "HSE06 relaxation and displacements, in VASP, in the small cell (63 atoms): 3,277 s on 32 vCPUs (Intel Xeon).", "PBEsol relaxation and displacements, in VASP, in the small cell (63 atoms): 483 s on 16 vCPUs (AMD EPYC).", "RPBE relaxation and displacements, in VASP, in the small cell (63 atoms): 408 s on 16 vCPUs (AMD EPYC).", "r²SCAN single point at another spin, in VASP, in the small cell (63 atoms): 199 s on 16 vCPUs (Intel Xeon)."]}